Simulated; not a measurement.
{"formula": "Cu5Ga", "space_group": "P-62m", "property": "orbital make-up of the electronic states", "method": {"name": "r²SCAN, with Löwdin's projections of the states", "program": "our DFT code", "known_error": "In our tests on 61 crystals, our DFT code and VASP agreed within 0.05 eV on a centre and 1 point on a share nine times in ten, but another choice of orbitals often changes a share by 10 to 60% of itself, and typically moves a centre by 0.1 eV, or by 0.3 for an early metal's d and 0.7 for a metal's p."}, "notes": ["Our DFT code projects the states on free atoms' orbitals, made orthogonal by Löwdin's method, and our own script averages over energy, so counts and shares are approximate.", "A shell's centre is the mean energy of the middle 80% of its filled states, over all its element's atoms, and its marks are the means around their 10% and 90% points. Its count includes its share of the bonds, so a formally empty shell has one too.", "Energies are from the Fermi level, and states are counted down to −12 eV, or −17 for Ga 4s and Ga 4p. A shell may have gaps between its marks, so its centre is a mean and needn't be a level. Weight in a distant band can pull a mark far out, and the centre too.", "Densities of states are of both spins, and are converged to about 5%, except beside narrow peaks and in dips. Those at the Fermi level are averaged over about 0.1 eV, so beside a steep edge they take in its tail."], "caution": "Some of these results are doubtful; see the notes after them.", "structure": {"cell": {"a": 4.433, "c": 4.188}, "sites": [["Cu", "2c", "1/3", "2/3", 0], ["Cu", "3g", 0.335, 0, 0.5], ["Ga", "1a", 0, 0, 0]], "relaxed_in": "r²SCAN", "starting_structure": "a guess, made by putting other elements into another crystal's structure, and relaxing or resizing it with learned potentials"}, "values": {"filled_shells": {"Cu 3d": {"electrons_per_atom": 9.8, "centre_eV": -3.28, "lower_mark_eV": -4.7, "upper_mark_eV": -2.1}, "Ga 4s": {"electrons_per_atom": 1.3, "centre_eV": -7.44, "lower_mark_eV": -10.0, "upper_mark_eV": -1.5}, "Ga 4p": {"electrons_per_atom": 3.0, "centre_eV": -4.09, "lower_mark_eV": -7.2, "upper_mark_eV": -0.7}}, "states_at_the_fermi_level_per_eV_per_atom": 0.27, "mean_states_per_eV_per_atom_in_ranges_from_the_fermi_level": {"−1.5 to 0 eV": 0.35, "−0.3 to 0 eV": 0.28, "0 to 0.3 eV": 0.27, "0 to 1.5 eV": 0.26}, "shares_at_the_fermi_level_percent": {"Cu 3d": 28, "Ga 4p": 26, "Ga 4s": 5, "the rest": 42}, "states_at_the_fermi_level_per_eV_per_atom_of_its_element": {"Cu 3d": 0.09, "Ga 4s": 0.078, "Ga 4p": 0.41}}, "ground_state": {"method": "r²SCAN", "program": "our DFT code", "energy_above_hull_meV_per_atom": 0, "magnetic_order": "none"}, "notes_on_the_results": {"notes": ["Within 1.5 eV of the Fermi level the density of states, per eV and atom and averaged over about 0.1 eV, is highest (0.50) at the lower end of that range. Within 1.5 eV of the Fermi level it is lowest (0.23) at the upper end of that range.", "The rest of the states lies in shells that aren't named, such as most elements' outer s, or in no orbital, as between the atoms. At the Fermi level it is so large that the named shells are a poor description. Most metals' empty p shells aren't projected on, so their neighbours' counts and shares take in part of that weight."]}, "run_times": {"this_property": ["Our DFT code, r²SCAN single point with density of states (6 atoms, 9×9×9 k-mesh, 4,624-point k-mesh for the density of states): 49 s on 4 vCPUs (AMD EPYC)."]}}